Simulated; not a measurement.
{"formula": "Ba5Sr2Nb3O15", "space_group": "I4", "property": "Bader charges", "method": {"name": "r²SCAN, with Bader's analysis of the density", "program": "our DFT code", "known_error": "In our tests on over 100 crystals, our DFT code's and VASP's mean charges of an element differed by 0.01 e in the median, and by about 0.3 e at most, in perchlorates, where our DFT code's match a calculation with all the electrons."}, "notes": ["Sites are numbered by element in the order of the structure's list, and are given only where an element's atoms differ by 0.05 e or more.", "A Bader charge is not an oxidation state: in a salt it's usually smaller, and in an alloy it also counts how the atoms share the space.", "Our own script averages the atoms' charges, and gives any maximum of the density on a bond between two like atoms of a non-metal or metalloid to those atoms.", "Electrons between the atoms, as in an electride, count as an atom's unless the density has a maximum there.", "The remaining notes are on the crystal's structure and ground state.", "Without a U, r²SCAN can turn an insulating oxide or halide with moments into a metal.", "r²SCAN can give a metal moments that are too large, or that the real one lacks, and can choose the wrong order."], "caution": "The crystal's structure or ground state is in some doubt; see the notes after the results.", "structure": {"cell": {"a": 13.32, "c": 8.816}, "sites": [["Ba", "4b", 0, 0.5, 0], ["Ba", "8c", 0.1051, 0.2022, 0.4703], ["Ba", "8c", 0.1087, 0.2082, 0.027], ["Sr", "8c", 0.0875, 0.735, 0.7522], ["Nb", "2a", 0, 0, 0.2278], ["Nb", "2a", 0, 0, 0.7223], ["Nb", "8c", 0.0927, 0.6939, 0.2507], ["O", "2a", 0, 0, 0.018], ["O", "2a", 0, 0, 0.5085], ["O", "8c", 0.0428, 0.8591, 0.2569], ["O", "8c", 0.0536, 0.334, 0.2542], ["O", "8c", 0.0576, 0.3751, 0.7499], ["O", "8c", 0.0634, 0.1323, 0.7529], ["O", "8c", 0.0867, 0.7139, 0.0288], ["O", "8c", 0.0897, 0.7103, 0.4759], ["O", "8c", 0.2292, 0.7498, 0.2529]], "relaxed_in": "r²SCAN", "starting_structure": "a guess, made by putting other elements into another crystal's structure, and relaxing or resizing it with learned potentials"}, "values": {"mean_charges_e": {"Ba": 1.59, "Sr": 1.6, "Nb": 2.79, "O": -1.3}, "charges_of_unlike_sites_e": {"O1": -1.23, "O2": -1.28, "O3": -1.3, "O4": -1.28, "O5": -1.27, "O6": -1.33, "O7": -1.34, "O8": -1.33, "O9": -1.29}, "mean_basin_volumes_Å3": {"Ba": 23.2, "Sr": 15.8, "Nb": 9.1, "O": 14.4}}, "ground_state": {"method": "r²SCAN", "program": "our DFT code", "energy_above_hull_meV_per_atom": 28, "magnetic_order": "ferromagnetic", "kind_of_order_is_decided_in_this_method": false}, "notes_on_the_results": {"notes": ["The remaining notes are on the crystal's structure and ground state.", "The crystal's relaxation began in space group P1 with 50 atoms in the primitive cell, and ended within 0.03 Å of the higher symmetry of space group I4.", "The magnetic order is undecided, since a rougher run with opposed spins, which are slight within the atomic spheres, ended near or below parallel spins and wasn't followed up.", "The ground state's Fermi level lies about 0.1 eV below a gap of about 4.0 eV, with 2 holes between them for every 50 atoms. A functional without exact exchange, or a high symmetry, can spread out a carrier that the real crystal traps."]}, "run_times": {"this_property": ["Our DFT code, r²SCAN single point with Bader charges (50 atoms, 150 k-points, spin-polarised): 26 min on 16 vCPUs (AMD EPYC)."]}}